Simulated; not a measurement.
{"material": "C2/c GdNbO₄(110) on R-3m LiRhO₂(0001)", "family": "junctions of semiconductors and insulators", "design": {"substrate": "LiRhO2", "film": "GdNbO4", "fit": 1}, "method": "One abrupt interface between two stoichiometric slabs in vacuum, at 0 K, with the film strained to the substrate. Indices are on the axes of each space group's standard setting. Each crystal was relaxed beforehand in r²SCAN+rVV10 in VASP. The learned potential PET-MAD ranked its faces and endings, and with D3 chose the arrangement, and but for magnetic metals and some other magnets set the film's thinning and inner displacements and each slab's far face, which DFT holds as they are. r²SCAN+rVV10 in our DFT code (PAW, 480 eV, dipole correction) relaxed up to 6 Å on each side of the interface, and the same atoms of each slab alone, for up to three pairs of endings. The values are those of the pair with the highest work of separation less the cost of its two cuts, which is the potential's less what the bare slabs gain in DFT. Band edges are those of the unstrained bulk crystals in HSE06, plus any spin–orbit shift from r²SCAN in VASP, lined up by the atoms' potentials in each slab's middle, and followed to the interface along any field there.", "check_against_measurements": {"summary": "The valence offsets were compared with published measurements on 103 pairs, whatever face was measured, and the conduction offsets on 40, many of them derived from measured gaps. They were 0.91 and 0.93 eV off (root mean square). Half of the valence offsets were within 0.38 eV, but 19 missed by over 1 eV, and the worst by 3.9 eV. Sorted afterwards, those with a face that is said to be made neutral by a partly filled plane, or with a warning of a field, did no better than predicting no change, and those with a gap of over 6 eV were about 1.2 eV off. The work and the dipole are unchecked. About a fifth of the library was added after this comparison: most of its magnets, ordered alloys and semimetals, every crystal of over 24 atoms, and those with Pr, Nd or a noble gas.", "properties": {"valence offset": {"bar": "missed, with a mean error in a change of 0.92 eV, against a bar of 0.35 and 1.76 for predicting no change", "least_change_taken_as_resolved": "0.95 eV"}, "conduction offset": {"bar": "missed, with a mean error in a change of 0.70 eV, against a bar of 0.35 and 1.42 for predicting no change", "least_change_taken_as_resolved": "0.95 eV"}}}, "known_limit": "Where our DFT code holds a lanthanide's 4f shell in the core, it uses pslibrary's PAW files with an added f projector. That projector was set by agreement with VASP, so a repeat in VASP isn't wholly independent. Our DFT code often warns that a k-mesh, which is shifted off Γ, lacks the crystal's symmetry. For 107 bulk crystals with that warning, the HSE06 gaps were within 0.1 eV of VASP's. Its effect on the slabs is untested.", "warnings": ["The 4f electrons of Gd are held in the core, as for a trivalent atom, by pslibrary's PAW files with an added f projector that was set by agreement with VASP.", "Nothing tests how far the two crystals would react in time, or whether this interface could be grown. Other faces, endings or oxygen contents can give very different values."], "caution": "Some of these results are doubtful; see the notes after them.", "substrate": {"formula": "LiRhO2", "space_group": "R-3m", "lattice_lengths_A": [3.034, 3.034, 13.973], "face": "(0001)", "cells_in_the_ending": 2, "outer_planes_before_relaxing": "Li, O₂ at 1.2 Å, Rh₂ at 2.3 Å", "on_the_relaxed_bare_face": "each element's outermost atom lies at a depth of 0.0 Å for Li, 0.8 Å for O and 1.9 Å for Rh", "hse06_gap_eV": 3.38, "r2scan_rvv10_gap_without_spin_orbit_coupling_eV": 1.85, "spin_orbit_coupling_included": true, "bare_ionisation_energy_eV": 3.81, "bare_electron_affinity_eV": 0.43}, "film": {"formula": "GdNbO4", "space_group": "C2/c", "lattice_lengths_A": [7.089, 11.015, 5.095], "face": "(110)", "cells_in_the_ending": 1, "outer_planes_before_relaxing": "GdO, O at 0.5 Å, O at 0.8 Å, NbO at 1.4 Å", "on_the_relaxed_bare_face": "each element's outermost atom lies at a depth of 0.0 Å for O, 0.5 Å for Gd and 1.3 Å for Nb", "note": "The lattice lengths are the unstrained crystal's, and the bare levels the strained film's.", "hse06_gap_eV": 5.19, "r2scan_rvv10_gap_without_spin_orbit_coupling_eV": 4.12, "spin_orbit_coupling_included": true, "bare_ionisation_energy_eV": 6.41, "bare_electron_affinity_eV": 1.22}, "fit": "2 cells of GdNbO₄(110) on 8 of LiRhO₂(0001), with [001] along [10-10], in 63.8 Å² and 224 atoms; the film is strained by +3.8% and −1.4% in the plane and −0.7% along its normal", "values": {"valence_offset_eV": -1.79, "conduction_offset_eV": 0.01, "work_of_separation_J_per_m2": 1.82, "shortest_distance_across_A": 1.85, "interface_dipole_eV": 0.8, "alignment": "between types I and II, as the two conduction edges are nearly level"}, "standard_errors": {}, "definitions": {"valence_offset_eV": "The film's valence edge less the substrate's.", "conduction_offset_eV": "The film's conduction edge less the substrate's.", "work_of_separation_J_per_m2": "The energy to part the interface into two relaxed slabs, with the film still strained.", "shortest_distance_across_A": "The shortest distance between an atom of the substrate and one of the film.", "interface_dipole_eV": "How far joining raises the film's levels against the substrate's, from where a common vacuum level puts them."}, "search": ["the learned potential PET-MAD, with D3's dispersion, relaxed 32 placings, and has a work of separation of 1.89 J/m² for this one", "LiRhO₂(0001) is made neutral by a partly filled outer plane, and ends, before relaxing and in 2 cells of its face, in Li, O₂ at 1.2 Å, Rh₂ at 2.3 Å", "GdNbO₄ ends, before relaxing and in one cell of its face, in GdO, O at 0.5 Å, O at 0.8 Å, NbO at 1.4 Å", "the potential has no spin, and was given Y in place of Gd"], "other_endings": [], "bonding": "shortest distance across 1.85 Å (O–Li, the film's atom first); contacts within 1.17 times their covalent radii and 0.7 Å of both atoms' shortest: O–Li 14.1 per nm² at 1.85–2.22 Å, Gd–O 6.3 per nm² at 2.31–2.68 Å, Nb–Li 1.6 per nm² at 2.64 Å", "structure": {"cell_A": [[0.0, 5.256, 0.0], [-12.137, 0.0, 0.0], [0.0, 0.0, 50.4]], "symbols": "Li O O Rh Rh O O Li Li O O Rh Rh O O Li Li O O Rh Rh O O Li Li O O Rh Rh O O Li Li O O Rh Rh O O Li Li O O Rh Rh O O Li Li O O Rh Rh O O Li Li O O Rh Rh O O Li Li O O Rh Rh O O Li Li O O Rh Rh O O Li Li O O Rh Rh O O Li Li O O Rh Rh O O Li Li O O Rh Rh O O Li Li O O Rh Rh O O Li Li O O Rh Rh O O Li Li O O Rh Rh O O Li Gd O O O Nb O O Nb O O O Gd Gd O O O Nb O O Nb O O O Gd Gd O O O Nb O O Nb O O O Gd Gd O O O Nb O O Nb O O O Gd Gd O O O Nb O O Nb O O O Gd Gd O O O Nb O O Nb O O O Gd Gd O O O Nb O O Nb O O O Gd Gd O O O Nb O O Nb O O O Gd", "substrate_atoms": 128, "positions_from_the_learned_potential_A": [[-9.1, 3.55, 6.79], [-7.59, 2.68, 7.57], [-9.1, 5.22, 7.64], [-9.1, 1.75, 8.66], [-7.59, 4.39, 8.73], [-7.59, 0.91, 9.76], [-9.1, 3.47, 9.79], [-7.58, 2.63, 11.01], [-9.1, 5.25, 11.02], [-9.1, 1.75, 12.24], [-7.59, 4.38, 12.24], [-7.59, 0.88, 13.33], [-9.1, 3.5, 13.33], [-9.1, 5.26, 14.41], [-7.59, 2.63, 14.41], [-9.1, 1.75, 15.65], [-7.59, 4.38, 15.65], [-7.59, 0.88, 16.9], [-9.1, 3.5, 16.9], [-9.1, 5.26, 17.98], [-7.59, 2.63, 17.98], [-7.59, 4.38, 19.07], [-9.1, 1.75, 19.07], [-7.59, 0.83, 20.32], [-9.1, 3.48, 20.32], [-9.07, 0.07, 21.59], [-7.59, 2.74, 21.6], [-7.57, 4.45, 22.7], [-9.11, 1.81, 22.66], [-9.06, 3.57, 23.86], [-7.6, 1.01, 23.81], [-5.24, 0.07, 25.28], [-6.07, 3.55, 6.79], [-4.55, 2.68, 7.57], [-6.07, 5.22, 7.64], [-6.07, 1.75, 8.66], [-4.55, 4.39, 8.73], [-4.55, 0.91, 9.76], [-6.07, 3.47, 9.79], [-4.55, 2.63, 11.01], [-6.06, 5.25, 11.02], [-6.07, 1.75, 12.24], [-4.55, 4.38, 12.24], [-4.55, 0.88, 13.33], [-6.07, 3.5, 13.33], [-6.07, 5.26, 14.41], [-4.55, 2.63, 14.41], [-6.07, 1.75, 15.65], [-4.55, 4.38, 15.65], [-4.55, 0.88, 16.9], [-6.07, 3.5, 16.9], [-6.07, 5.26, 17.98], [-4.55, 2.63, 17.98], [-4.55, 4.38, 19.07], [-6.07, 1.75, 19.07], [-4.56, 0.89, 20.3], [-6.08, 3.5, 20.32], [-6.12, 0.04, 21.55], [-4.57, 2.61, 21.51], [-4.55, 4.39, 22.57], [-6.08, 1.79, 22.64], [-6.07, 3.53, 23.74], [-4.54, 0.89, 23.64], [-4.53, 2.74, 24.57], [-3.03, 3.55, 6.79], [-1.52, 2.68, 7.57], [-3.04, 5.22, 7.64], [-3.04, 1.75, 8.66], [-1.52, 4.39, 8.73], [-1.52, 0.91, 9.76], [-3.04, 3.47, 9.79], [-1.51, 2.63, 11.01], [-3.03, 5.25, 11.02], [-3.03, 1.75, 12.24], [-1.52, 4.38, 12.24], [-1.52, 0.88, 13.33], [-3.03, 3.5, 13.33], [-3.03, 5.26, 14.41], [-1.52, 2.63, 14.41], [-3.03, 1.75, 15.65], [-1.52, 4.38, 15.65], [-1.52, 0.88, 16.9], [-3.03, 3.5, 16.9], [-3.03, 5.26, 17.98], [-1.52, 2.63, 17.98], [-1.52, 4.38, 19.07], [-3.03, 1.75, 19.07], [-1.53, 0.89, 20.28], [-3.02, 3.51, 20.29], [-3.04, 5.2, 21.47], [-1.52, 2.6, 21.47], [-1.51, 4.34, 22.56], [-3.03, 1.72, 22.56], [-3.02, 3.47, 23.54], [-1.54, 0.82, 23.67], [-11.29, 2.55, 25.2], [-12.14, 3.55, 6.79], [-10.62, 2.68, 7.57], [-0.0, 5.22, 7.64], [-0.0, 1.75, 8.66], [-10.62, 4.39, 8.73], [-10.62, 0.91, 9.76], [-0.0, 3.47, 9.79], [-10.62, 2.63, 11.01], [-12.13, 5.25, 11.02], [-12.14, 1.75, 12.24], [-10.62, 4.38, 12.24], [-10.62, 0.88, 13.33], [-12.14, 3.5, 13.33], [-12.14, 5.26, 14.41], [-10.62, 2.63, 14.41], [-12.14, 1.75, 15.65], [-10.62, 4.38, 15.65], [-10.62, 0.88, 16.9], [-12.14, 3.5, 16.9], [-12.14, 5.26, 17.98], [-10.62, 2.63, 17.98], [-10.62, 4.38, 19.07], [-12.14, 1.75, 19.07], [-10.63, 0.87, 20.32], [-12.14, 3.5, 20.3], [-12.09, 5.2, 21.5], [-10.62, 2.61, 21.53], [-10.63, 4.37, 22.63], [-0.01, 1.72, 22.58], [-0.01, 3.45, 23.61], [-10.65, 0.88, 23.61], [-9.15, 0.13, 24.58], [-2.37, 3.78, 43.11], [-6.74, 2.6, 43.61], [-4.43, 4.55, 43.05], [-3.75, 2.01, 42.71], [-5.87, 3.61, 42.34], [-1.0, 2.42, 42.01], [-2.23, 5.0, 41.35], [-3.59, 1.06, 41.13], [-5.57, 2.59, 40.74], [-4.93, 0.01, 40.28], [-2.95, 2.33, 39.94], [-0.95, 3.58, 39.89], [-4.54, 3.54, 38.74], [-2.56, 4.84, 38.7], [-0.61, 1.91, 38.29], [-6.02, 1.87, 38.0], [-1.98, 0.85, 37.47], [-3.34, 2.11, 37.22], [-4.46, 4.73, 36.73], [-5.81, 0.74, 36.48], [-1.78, 4.97, 35.95], [-1.11, 2.31, 35.66], [-5.26, 1.99, 35.22], [-3.27, 3.3, 35.2], [-0.75, 0.58, 34.0], [-4.83, 4.52, 33.98], [-2.9, 1.57, 33.54], [-2.24, 4.17, 33.25], [-4.27, 0.51, 32.72], [-5.63, 1.78, 32.47], [-0.68, 1.77, 31.98], [-2.03, 3.03, 31.73], [-4.06, 4.64, 31.2], [-3.4, 1.98, 30.92], [-1.46, 4.28, 30.48], [-5.57, 3.0, 30.5], [-3.03, 0.27, 29.32], [-1.06, 1.55, 29.26], [-5.08, 1.38, 28.8], [-4.62, 4.0, 28.59], [-6.53, 0.26, 28.09], [-1.95, 3.92, 27.78], [-2.91, 1.36, 27.15], [-4.18, 2.77, 27.18], [-6.54, 4.58, 26.49], [-5.53, 1.95, 26.15], [-3.77, 4.03, 25.89], [-1.72, 5.21, 25.81], [-8.44, 1.15, 43.11], [-0.68, 5.23, 43.61], [-10.49, 1.92, 43.05], [-9.82, 4.64, 42.71], [-11.94, 0.98, 42.34], [-7.07, 5.05, 42.01], [-8.3, 2.37, 41.35], [-9.66, 3.68, 41.13], [-11.63, 5.22, 40.74], [-10.99, 2.64, 40.28], [-9.01, 4.96, 39.94], [-7.02, 0.95, 39.89], [-10.61, 0.92, 38.74], [-8.63, 2.22, 38.7], [-6.68, 4.53, 38.29], [-12.09, 4.5, 38.0], [-8.05, 3.48, 37.47], [-9.41, 4.74, 37.22], [-10.53, 2.1, 36.73], [-11.88, 3.37, 36.48], [-7.84, 2.35, 35.95], [-7.18, 4.94, 35.66], [-11.32, 4.62, 35.22], [-9.33, 0.67, 35.2], [-6.82, 3.21, 34.0], [-10.9, 1.89, 33.98], [-8.97, 4.2, 33.54], [-8.31, 1.54, 33.25], [-10.34, 3.14, 32.72], [-11.69, 4.4, 32.47], [-6.75, 4.4, 31.98], [-8.1, 0.41, 31.73], [-10.13, 2.01, 31.2], [-9.47, 4.61, 30.92], [-7.51, 1.65, 30.47], [-11.62, 0.34, 30.51], [-9.11, 2.91, 29.27], [-7.21, 4.27, 29.28], [-11.28, 3.88, 28.85], [-10.55, 1.21, 28.62], [-0.47, 2.79, 28.01], [-7.75, 1.63, 27.78], [-9.18, 4.04, 27.1], [-10.51, 0.12, 27.07], [-0.18, 1.55, 26.57], [-11.88, 4.22, 26.29], [-9.64, 1.29, 25.94], [-7.72, 2.71, 25.77]], "relaxed_positions_A": [[-9.1, 3.55, 6.79], [-7.59, 2.68, 7.57], [-9.1, 5.22, 7.64], [-9.1, 1.75, 8.66], [-7.59, 4.39, 8.73], [-7.59, 0.91, 9.76], [-9.1, 3.47, 9.79], [-7.58, 2.63, 11.01], [-9.1, 5.25, 11.02], [-9.1, 1.75, 12.24], [-7.59, 4.38, 12.24], [-7.59, 0.88, 13.33], [-9.1, 3.5, 13.33], [-9.1, 5.26, 14.41], [-7.59, 2.63, 14.41], [-9.1, 1.75, 15.65], [-7.59, 4.38, 15.65], [-7.59, 0.88, 16.9], [-9.1, 3.5, 16.9], [-9.1, 5.26, 17.98], [-7.59, 2.63, 17.98], [-7.59, 4.38, 19.07], [-9.1, 1.75, 19.07], [-7.59, 0.83, 20.32], [-9.11, 3.48, 20.32], [-9.07, 0.07, 21.63], [-7.59, 2.74, 21.65], [-7.58, 4.45, 22.74], [-9.12, 1.82, 22.69], [-9.08, 3.57, 23.89], [-7.6, 1.01, 23.86], [-5.25, 0.05, 25.29], [-6.07, 3.55, 6.79], [-4.55, 2.68, 7.57], [-6.07, 5.22, 7.64], [-6.07, 1.75, 8.66], [-4.55, 4.39, 8.73], [-4.55, 0.91, 9.76], [-6.07, 3.47, 9.79], [-4.55, 2.63, 11.01], [-6.06, 5.25, 11.02], [-6.07, 1.75, 12.24], [-4.55, 4.38, 12.24], [-4.55, 0.88, 13.33], [-6.07, 3.5, 13.33], [-6.07, 5.26, 14.41], [-4.55, 2.63, 14.41], [-6.07, 1.75, 15.65], [-4.55, 4.38, 15.65], [-4.55, 0.88, 16.9], [-6.07, 3.5, 16.9], [-6.07, 5.26, 17.98], [-4.55, 2.63, 17.98], [-4.55, 4.38, 19.07], [-6.07, 1.75, 19.07], [-4.55, 0.89, 20.3], [-6.08, 3.5, 20.32], [-6.12, 0.05, 21.6], [-4.59, 2.62, 21.54], [-4.55, 4.39, 22.61], [-6.08, 1.79, 22.68], [-6.07, 3.53, 23.79], [-4.54, 0.89, 23.68], [-4.52, 2.72, 24.6], [-3.03, 3.55, 6.79], [-1.52, 2.68, 7.57], [-3.04, 5.22, 7.64], [-3.04, 1.75, 8.66], [-1.52, 4.39, 8.73], [-1.52, 0.91, 9.76], [-3.04, 3.47, 9.79], [-1.51, 2.63, 11.01], [-3.03, 5.25, 11.02], [-3.03, 1.75, 12.24], [-1.52, 4.38, 12.24], [-1.52, 0.88, 13.33], [-3.03, 3.5, 13.33], [-3.03, 5.26, 14.41], [-1.52, 2.63, 14.41], [-3.03, 1.75, 15.65], [-1.52, 4.38, 15.65], [-1.52, 0.88, 16.9], [-3.03, 3.5, 16.9], [-3.03, 5.26, 17.98], [-1.52, 2.63, 17.98], [-1.52, 4.38, 19.07], [-3.03, 1.75, 19.07], [-1.53, 0.89, 20.29], [-3.03, 3.51, 20.29], [-3.06, 5.22, 21.51], [-1.53, 2.61, 21.49], [-1.51, 4.35, 22.58], [-3.03, 1.74, 22.58], [-3.02, 3.48, 23.58], [-1.53, 0.84, 23.66], [-11.28, 2.54, 25.2], [-12.14, 3.55, 6.79], [-10.62, 2.68, 7.57], [-0.0, 5.22, 7.64], [-0.0, 1.75, 8.66], [-10.62, 4.39, 8.73], [-10.62, 0.91, 9.76], [-0.0, 3.47, 9.79], [-10.62, 2.63, 11.01], [-12.13, 5.25, 11.02], [-12.14, 1.75, 12.24], [-10.62, 4.38, 12.24], [-10.62, 0.88, 13.33], [-12.14, 3.5, 13.33], [-12.14, 5.26, 14.41], [-10.62, 2.63, 14.41], [-12.14, 1.75, 15.65], [-10.62, 4.38, 15.65], [-10.62, 0.88, 16.9], [-12.14, 3.5, 16.9], [-12.14, 5.26, 17.98], [-10.62, 2.63, 17.98], [-10.62, 4.38, 19.07], [-12.14, 1.75, 19.07], [-10.63, 0.88, 20.32], [-12.14, 3.51, 20.3], [-12.1, 5.21, 21.52], [-10.61, 2.62, 21.55], [-10.63, 4.38, 22.65], [-0.01, 1.74, 22.59], [-0.01, 3.46, 23.63], [-10.66, 0.89, 23.64], [-9.18, 0.14, 24.59], [-2.36, 3.77, 43.2], [-6.74, 2.59, 43.7], [-4.42, 4.53, 43.14], [-3.74, 2.0, 42.8], [-5.86, 3.59, 42.43], [-0.99, 2.41, 42.1], [-2.22, 4.99, 41.44], [-3.59, 1.04, 41.22], [-5.56, 2.58, 40.83], [-4.92, -0.0, 40.37], [-2.94, 2.32, 40.03], [-0.95, 3.57, 39.98], [-4.53, 3.53, 38.83], [-2.55, 4.83, 38.79], [-0.61, 1.89, 38.38], [-6.02, 1.86, 38.09], [-1.97, 0.83, 37.56], [-3.33, 2.09, 37.31], [-4.45, 4.72, 36.82], [-5.8, 0.72, 36.57], [-1.77, 4.96, 36.04], [-1.1, 2.3, 35.75], [-5.25, 1.98, 35.31], [-3.26, 3.29, 35.29], [-0.74, 0.57, 34.09], [-4.82, 4.51, 34.07], [-2.9, 1.56, 33.63], [-2.24, 4.15, 33.34], [-4.26, 0.5, 32.81], [-5.62, 1.76, 32.56], [-0.67, 1.75, 32.07], [-2.02, 3.02, 31.82], [-4.06, 4.63, 31.29], [-3.39, 1.96, 31.01], [-1.45, 4.24, 30.55], [-5.56, 2.98, 30.55], [-3.01, 0.25, 29.35], [-1.05, 1.54, 29.32], [-5.06, 1.36, 28.85], [-4.61, 3.98, 28.64], [-6.52, 0.25, 28.13], [-1.95, 3.9, 27.83], [-2.89, 1.36, 27.19], [-4.18, 2.76, 27.22], [-6.52, 4.57, 26.54], [-5.51, 1.92, 26.2], [-3.78, 4.02, 25.93], [-1.72, 5.18, 25.77], [-8.43, 1.14, 43.2], [-0.67, 5.22, 43.7], [-10.49, 1.91, 43.14], [-9.81, 4.63, 42.8], [-11.93, 0.97, 42.43], [-7.06, 5.03, 42.1], [-8.29, 2.36, 41.44], [-9.66, 3.67, 41.22], [-11.63, 5.21, 40.83], [-10.99, 2.62, 40.37], [-9.01, 4.95, 40.03], [-7.01, 0.94, 39.98], [-10.6, 0.9, 38.83], [-8.62, 2.2, 38.79], [-6.68, 4.52, 38.38], [-12.08, 4.48, 38.09], [-8.04, 3.46, 37.56], [-9.4, 4.72, 37.31], [-10.52, 2.09, 36.82], [-11.87, 3.35, 36.57], [-7.84, 2.33, 36.04], [-7.17, 4.92, 35.75], [-11.32, 4.6, 35.31], [-9.33, 0.66, 35.29], [-6.81, 3.19, 34.09], [-10.89, 1.88, 34.07], [-8.96, 4.19, 33.63], [-8.3, 1.52, 33.34], [-10.33, 3.13, 32.81], [-11.69, 4.39, 32.56], [-6.74, 4.38, 32.07], [-8.09, 0.39, 31.82], [-10.13, 2.0, 31.29], [-9.46, 4.59, 31.01], [-7.51, 1.62, 30.55], [-11.61, 0.33, 30.57], [-9.1, 2.9, 29.31], [-7.19, 4.28, 29.35], [-11.28, 3.86, 28.9], [-10.54, 1.19, 28.67], [-0.47, 2.77, 28.04], [-7.73, 1.63, 27.83], [-9.17, 4.03, 27.17], [-10.5, 0.1, 27.12], [-0.17, 1.54, 26.61], [-11.87, 4.2, 26.34], [-9.64, 1.27, 25.98], [-7.71, 2.7, 25.75]], "largest_force_eV_per_A": 0.04}, "notes_on_the_results": {"warnings": ["LiRhO₂'s bare levels, and so the dipole, are those of its partly filled plane, and may be far from a real surface's. So may the line-up, where the crystals hardly bond.", "The joined cell has rearranged, moving an atom of Li in LiRhO₂ by 3.6 Å, and another search could end elsewhere."]}, "run_times": ["structure search with the learned potential PET-MAD and D3 (224 atoms): 588 s on 16 vCPUs (AMD EPYC).", "r²SCAN+rVV10 potentials and edges of a bulk crystal in our DFT code (4 atoms): 7 s on 16 vCPUs (AMD EPYC).", "HSE06 band edges of a bulk crystal in our DFT code (4 atoms): 5 s on 16 vCPUs (AMD EPYC).", "r²SCAN+rVV10 potentials and edges of a bulk crystal in our DFT code (12 atoms): 18 s on 16 vCPUs (AMD EPYC).", "HSE06 band edges of a bulk crystal in our DFT code (12 atoms): 48 s on 16 vCPUs (AMD EPYC).", "r²SCAN+rVV10 relaxation of a slab in our DFT code, 2 runs (96 to 224 atoms): 350 to 4,362 s each on 16 vCPUs (AMD EPYC).", "r²SCAN+rVV10 single point of a slab in our DFT code, 2 runs (96 to 224 atoms): 100 to 1,667 s each on 16 vCPUs (AMD EPYC).", "r²SCAN+rVV10 relaxation of a slab in our DFT code (128 atoms): 90 s on 16 vCPUs (AMD EPYC).", "r²SCAN+rVV10 single point of a slab in our DFT code (128 atoms): 31 s on 16 vCPUs (AMD EPYC)."]}